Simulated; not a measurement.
{"property": "nucleation of a metal on a surface: a small cluster, flat against heaped", "metal": "Rh", "atoms": 3, "substrate": "Ru(0001)", "series": ["Rh clusters on Ru(0001), by the number of atoms", "Clusters of 3 atoms on Ru(0001), by the metal", "Clusters of 3 Rh atoms, by the substrate"], "slab": "The slab was cut from the bulk crystal, and its lowest 32 atoms are held. Its cell has 64 atoms.", "method": "Plane-wave PAW DFT, with a dipole correction, a 3×3 k-mesh and 0.15 eV of Gaussian smearing, from which the energies are extrapolated to none. r²SCAN+rVV10 (cutoff 450 eV) chose the structures. RPBE (420 eV) and PBEsol (420 eV) relaxed those again wherever they give a value, with no wider search. Each of these has its own lattice constant, with r²SCAN+rVV10's c/a. In the DFT code each final energy had a search for lower electronic states with collinear spins, which doesn't try every magnetic order. There is no spin–orbit, zero-point or thermal term, and no vibrations were calculated. The free atom is in each method's lowest state, which needn't be the real atom's.", "search": "The learned potentials PET-MAD-S v1.6.0 and PET-OMat-S v1.0.0 (with D3) relaxed 200 random, grown and altered starts, and any that split or came within 4.3 Å of its periodic image was dropped. r²SCAN+rVV10 at 450 eV on a 2×2 k-mesh shifted off Γ began to relax 10 of their low structures, and went on with 5, of which 3 had the full settings. A potential also chose some of the relaxations' steps, but every structure here ends on DFT's own forces (at most 0.06 eV/Å, or 0.08 in the other relaxed methods).", "definitions": "A cluster is heaped if an atom sits on top of others, or stands over 1.2 Å above one and clearly further from the slab, so an upright one counts. Any other is called flat, and can be tilted, puckered or even three-dimensional. Either may be a saddle. One under which a bond of the slab has parted counts apart, as reacted. Reactions, alloying and defects weren't searched for. But for their difference, the energies are of the lower of flat and heaped, and a positive binding is a gain.", "known_errors": "This method missed our own marks against measurements. In r²SCAN+rVV10, dimers' binding on metals had a median error of 47% (0.09 eV; always guessing the measured median gives 34%), too strong in 6 of 14, with the right sign in 10 of 11 changes over 0.1 eV. Lone atoms' binding, nearly all on metals, had a median error of 26% (0.53 eV; always guessing the measured median gives 15%), too strong in 21 of 26, with the right sign in 48 of 62 changes over 0.1 eV. Whether the flat cluster of six is the lower gave the observed wetting in 50 of 59 pairs, and wrongly said 'wets' in 9 and 'does not wet' in 0, while guessing that metals alone are wetted gets 50. No nitride, silica or passivated face was among these. A search of twice the effort from another seed, on 25 random pairs of this sort, ended over 0.1 eV lower for 8 of 129 structures and as much higher for 1 (by at most 1.2 eV, or 11% of that one's binding against free atoms). It found 6 forms that the first hadn't, and missed 3. With a denser mesh (and a metal one layer thicker) or a wider sheet, the binding per atom of 12 clusters of four against free atoms moved by at most 0.09 eV (2%). Heaped less flat moved by at most 0.11 eV (10% of its mean size), but for one case whose new search missed the lowest heap, by 2.0 eV.", "energies_eV": {"heaped less flat, for the whole cluster (positive if flat is lower)": {"r²SCAN+rVV10": 2.39, "RPBE": 1.96}, "binding per atom, against lone adatoms": {"r²SCAN+rVV10": 0.29, "RPBE": 0.22, "PBEsol": 0.33}, "binding of the last atom, against a lone adatom": {"r²SCAN+rVV10": 0.59, "RPBE": 0.42, "PBEsol": 0.63}, "energy per atom over the bulk metal": {"r²SCAN+rVV10": 0.59, "RPBE": 0.4, "PBEsol": 0.63}, "binding per atom, against free atoms": {"r²SCAN+rVV10": 5.2, "RPBE": 4.59, "PBEsol": 6.04}}, "agreement_on_the_sign": {"heaped less flat, for the whole cluster (positive if flat is lower)": "all 2 methods agree", "binding per atom, against lone adatoms": "all 3 methods agree"}, "changes_of_form": ["In PBEsol the heaped cluster became flat."], "structures_in_r²SCAN+rVV10": {"surface_cell_ang": [[10.79, 0.0], [5.39, 9.34]], "flat": {"shape": "planar", "raised_atoms": 0, "distances_between_neighbours_ang": [2.61, 2.61, 2.61], "each_atom's_nearest_in_the_slab_ang": ["Ru 2.51, Ru 2.52, Ru 2.57", "Ru 2.51, Ru 2.52, Ru 2.57", "Ru 2.51, Ru 2.51, Ru 2.57"], "heights_over_the_clean_slab's_highest_atom_but_H_ang": [2.01, 2.01, 2.01], "largest_move_of_a_slab_atom_but_H_ang": 0.1, "bader_charge_e": -0.34, "atoms'_Hirshfeld_moments_muB": [0.7, 0.7, 0.7], "moment_of_the_cell_muB": 2.7, "work_function_eV": 4.54, "binding_within_the_cluster_lifted_off_and_frozen_eV": 5.18, "binding_of_that_frozen_cluster_to_the_slab_eV": 10.42, "distance_to_its_periodic_image_ang": 8.2, "atoms_from_its_middle_ang": ["Rh 1.30 -0.75 0.00", "Rh 0.00 1.50 0.00", "Rh -1.30 -0.75 0.00"], "nearest_slab_atoms_ang": ["Ru 0.00 -1.63 -1.96", "Ru -1.42 0.82 -1.96", "Ru 1.42 0.82 -1.96", "Ru -2.72 -1.57 -1.99", "Ru 2.72 -1.57 -1.99", "Ru 0.00 3.14 -1.99"]}, "heaped": {"shape": "planar", "raised_atoms": 1, "distances_between_neighbours_ang": [2.45, 2.45, 2.57], "each_atom's_nearest_in_the_slab_ang": ["Ru 4.17", "Ru 2.39, Ru 2.50, Ru 2.56", "Ru 2.39, Ru 2.50, Ru 2.56"], "heights_over_the_clean_slab's_highest_atom_but_H_ang": [3.94, 1.89, 1.89], "largest_move_of_a_slab_atom_but_H_ang": 0.14, "bader_charge_e": -0.27, "atoms'_Hirshfeld_moments_muB": [1.3, 0.2, 0.2], "moment_of_the_cell_muB": 2.0, "work_function_eV": 4.38, "binding_within_the_cluster_lifted_off_and_frozen_eV": 5.56, "binding_of_that_frozen_cluster_to_the_slab_eV": 7.66, "distance_to_its_periodic_image_ang": 8.2, "atoms_from_its_middle_ang": ["Rh -0.20 -0.12 1.37", "Rh 0.74 -1.06 -0.69", "Rh -0.54 1.17 -0.68"], "nearest_slab_atoms_ang": ["Ru -1.89 0.48 -2.53", "Ru -0.53 -1.88 -2.53", "Ru 1.01 0.58 -2.56", "Ru 2.34 -1.84 -2.53", "Ru -0.42 2.95 -2.53"]}}, "lone_adatom": {"binding_against_the_free_atom_eV": {"r²SCAN+rVV10": 4.91, "RPBE": 4.37, "PBEsol": 5.71}, "in_r²SCAN+rVV10": {"each_atom's_nearest_in_the_slab_ang": ["Ru 2.43, Ru 2.43, Ru 2.43"], "heights_over_the_clean_slab's_highest_atom_but_H_ang": [1.79], "largest_move_of_a_slab_atom_but_H_ang": 0.15, "bader_charge_e": -0.18, "atoms'_Hirshfeld_moments_muB": [0.0], "moment_of_the_cell_muB": 0.0, "work_function_eV": 4.79}}, "free_atom's_unpaired_electrons": {"r²SCAN+rVV10": 3.0, "RPBE": 3.0, "PBEsol": 3.0}, "bulk_metal_cohesive_energy_eV": {"r²SCAN+rVV10": 5.79, "RPBE": 4.99, "PBEsol": 6.68}, "clean_slab_in_r²SCAN+rVV10": {"work_function_eV": 5.15}, "other_runs": "Those of the lone adatom, the clean slab and the other references are in this pair's record of two atoms, and each smaller cluster's in its own.", "run_times": ["search for a cluster's structures on the learned potential PET-MAD-S v1.6.0 (67 atoms): 633 s on 8 vCPUs (AMD EPYC).", "search for a cluster's structures on the learned potential PET-OMat-S v1.0.0 (67 atoms): 201 s on 8 vCPUs (AMD EPYC).", "r²SCAN+rVV10 points of a first look at a cluster (first steps chosen on PET-MAD-S v1.6.0, corrected to them), in the DFT code, 4 runs (67 atoms): 275 to 534 s each on 8 vCPUs (AMD EPYC).", "r²SCAN+rVV10 points of a first look at a cluster (first steps chosen on PET-OMat-S v1.0.0, corrected to them), in the DFT code, 6 runs (67 atoms): 294 to 545 s each on 8 vCPUs (AMD EPYC).", "r²SCAN+rVV10 points that relax a cluster, with the search for lower states (first steps chosen on PET-MAD-S v1.6.0, corrected to them), in the DFT code (67 atoms): 1,639 s on 16 vCPUs (Intel Xeon).", "r²SCAN+rVV10 points that relax a cluster, with the search for lower states (first steps chosen on PET-OMat-S v1.0.0, corrected to them), in the DFT code, 2 runs (67 atoms): 850 to 3,821 s each on 16 vCPUs (AMD EPYC, Intel Xeon).", "RPBE points that relax a cluster, with the search for lower states (first steps chosen on PET-MAD-S v1.6.0, corrected to them), in the DFT code (67 atoms): 627 s on 16 vCPUs (AMD EPYC).", "PBEsol points that relax a cluster, with the search for lower states (first steps chosen on PET-MAD-S v1.6.0, corrected to them), in the DFT code (67 atoms): 318 s on 16 vCPUs (Intel Xeon).", "r²SCAN+rVV10 single points of a cluster lifted off its slab, with the search for lower states, in the DFT code, 2 runs (3 atoms): 215 to 383 s each on 8 vCPUs (Intel Xeon).", "RPBE points that relax a cluster, with the search for lower states (first steps chosen on PET-OMat-S v1.0.0, corrected to them), in the DFT code (67 atoms): 378 s on 16 vCPUs (AMD EPYC).", "PBEsol points that relax a cluster, with the search for lower states (first steps chosen on PET-OMat-S v1.0.0, corrected to them), in the DFT code (67 atoms): 1,077 s on 16 vCPUs (Intel Xeon).", "PBEsol points that relax a cluster, with the search for lower states, in the DFT code (67 atoms): 334 s on 16 vCPUs (Intel Xeon)."]}